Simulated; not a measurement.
{"material": "P6₃/mmc Hf₂S(0001) on Pmn2₁ Cu₂ZnSiS₄(110)", "family": "metals on semiconductors and insulators", "design": {"substrate": "Cu2ZnSiS4", "film": "Hf2S", "fit": 1}, "method": "One abrupt interface between two stoichiometric slabs in vacuum, at 0 K, with the film strained to the substrate. Indices are on the axes of each space group's standard setting. Each crystal was relaxed beforehand in r²SCAN+rVV10 in VASP. The learned potential PET-MAD ranked its faces and endings, and with D3 chose the arrangement, and but for magnetic metals and some other magnets set the film's thinning and inner displacements and each slab's far face, which DFT holds as they are. r²SCAN+rVV10 in our DFT code (PAW, 480 eV, dipole correction) relaxed up to 6 Å on each side of the interface, and the same atoms of each slab alone, for up to three pairs of endings. The values are those of the pair with the highest work of separation less the cost of its two cuts, which is the potential's less what the bare slabs gain in DFT. Band edges are those of the unstrained bulk crystals in HSE06, plus any spin–orbit shift from r²SCAN in VASP, lined up by the atoms' potentials in each slab's middle, and followed to the interface along any field there.", "check_against_measurements": {"summary": "The barriers were compared with published measurements on 249 pairs, whatever face was measured and with a pair's two barriers related by its measured gap, and were 0.45 eV off for electrons and 0.53 for holes (root mean square), with the largest misses on wide gaps. Their differences between two substrates under one metal beat predicting none, though for electrons only narrowly without the gaps of over 5 eV, but those between two metals on one substrate didn't: they were 0.44 eV off against 0.38, though 70% of those measured at 0.2 eV or more had the right sign. The works were compared with those of 62 pairs, mostly from liquid drops on ceramics or glass and then raised by 28% (the median by which the solid metals' calculated surface energies exceed their liquids' measured surface tensions), and were 0.76 J/m² too high on average, most of all on nitrides, SiC and diamond, and their differences were worse than predicting none (1.04 against 0.54 J/m²). The dipole is unchecked. Where two metals' barriers were calculated to differ by 0.65 eV or more, the measured difference was typically a third of that, so a ranking of metals is the calculation's, and may not hold in real contacts. The 25 electron barriers that were calculated at 0.6 eV or less, with 1.5 eV or more for holes, were 0.5 eV too low on average. About a fifth of the library was added after this comparison: most of its magnets, ordered alloys and semimetals, every crystal of over 24 atoms, and those with Pr, Nd or a noble gas. Eleven electron barriers with those metals, seven of them Cr's, were then 0.77 eV off, or 0.43 without Cr on BN, which was 2.2 eV too low. Three more were stopped unfinished.", "properties": {"electron barrier": {"bar": "missed, with an error in a change of substrate of 0.63 eV, against a bar of 0.40 and 1.31 for predicting no change", "least_change_taken_as_resolved": "0.65 eV"}, "hole barrier": {"bar": "missed, with an error in a change of substrate of 0.80 eV, against a bar of 0.40 and 1.71 for predicting no change", "least_change_taken_as_resolved": "0.8 eV"}}, "failed": {"a barrier's change between two metals on one substrate": "an error of 0.44 eV, against a bar of 0.40 and 0.38 for predicting no change", "work of separation": "an error in a change of 1.04 J/m², against a bar of 0.45 and 0.54 for predicting no change"}}, "known_limit": "Against measurements of liquid metals on crystals with a gap, this method's works of separation did worse than predicting no change. They are those of ideal, clean faces, and can be many times the measured ones, above all on diamond, SiC and nitrides.", "warnings": ["Nothing tests how far the two crystals would react in time, or whether this interface could be grown. Other faces, endings or oxygen contents can give very different values."], "caution": "Some of these results are doubtful; see the notes after them.", "substrate": {"formula": "Cu2ZnSiS4", "space_group": "Pmn2_1", "lattice_lengths_A": [7.283, 6.384, 6.099], "face": "(110)", "cells_in_the_ending": 1, "outer_planes_before_relaxing": "ZnS, CuS at 0.4 Å, CuS at 1.1 Å, SiS at 1.6 Å", "on_the_relaxed_bare_face": "each element's outermost atom lies at a depth of 0.0 Å for S, 0.7 Å for Zn, 0.9 Å for Cu and 1.6 Å for Si", "hse06_gap_eV": 2.7, "r2scan_rvv10_gap_without_spin_orbit_coupling_eV": 1.81, "spin_orbit_coupling_included": true, "bare_ionisation_energy_eV": 5.7, "bare_electron_affinity_eV": 3.0}, "film": {"formula": "Hf2S", "space_group": "P6_3/mmc", "lattice_lengths_A": [3.366, 3.366, 11.71], "face": "(0001)", "cells_in_the_ending": 1, "outer_planes_before_relaxing": "Hf, Hf at 2.3 Å", "on_the_relaxed_bare_face": "each element's outermost atom lies at a depth of 0.0 Å for Hf and 4.1 Å for S", "note": "The lattice lengths are the unstrained crystal's, and the bare levels the strained film's.", "bare_work_function_eV": 4.44}, "fit": "6 cells of Hf₂S(0001) on 1 of Cu₂ZnSiS₄(110), with [1-100] along [001], in 59.1 Å² and 100 atoms; the film is strained by +4.6% and −4.1% in the plane and −0.2% along its normal", "values": {"electron_barrier_eV": 1.71, "hole_barrier_eV": 0.99, "work_of_separation_J_per_m2": 2.69, "shortest_distance_across_A": 2.49, "interface_dipole_eV": -0.28}, "standard_errors": {}, "definitions": {"electron_barrier_eV": "The substrate's conduction edge less the Fermi level.", "hole_barrier_eV": "The Fermi level less the substrate's valence edge.", "work_of_separation_J_per_m2": "The energy to part the interface into two relaxed slabs, with the film still strained.", "shortest_distance_across_A": "The shortest distance between an atom of the substrate and one of the film.", "interface_dipole_eV": "How far joining raises the film's levels against the substrate's, from where a common vacuum level puts them."}, "search": ["the learned potential PET-MAD, with D3's dispersion, relaxed 32 placings of 2 pairs of endings, and has a work of separation of 2.75 J/m² for this one", "Cu₂ZnSiS₄ ends, before relaxing and in one cell of its face, in ZnS, CuS at 0.4 Å, CuS at 1.1 Å, SiS at 1.6 Å", "Hf₂S ends, before relaxing and in one cell of its face, in Hf, Hf at 2.3 Å"], "other_endings": [], "bonding": "shortest distance across 2.49 Å (Hf–S, the film's atom first); contacts within 1.17 times their covalent radii and 0.7 Å of both atoms' shortest: Hf–S 15.2 per nm² at 2.49–2.69 Å, Hf–Cu 10.2 per nm² at 2.71–2.86 Å, Hf–Zn 5.1 per nm² at 2.80–2.91 Å", "structure": {"cell_A": [[6.099, 0.0, 0.0], [0.0, 9.685, 0.0], [0.0, 0.0, 43.2]], "symbols": "Zn S Cu S Cu S Si S S Si S Cu S Cu S Zn Zn S Cu S Cu S Si S S Si S Cu S Cu S Zn Zn S Cu S Cu S Si S S Si S Cu S Cu S Zn Zn S Cu S Cu S Si S S Si S Cu S Cu S Zn S Hf Hf S Hf Hf S Hf Hf S Hf Hf S Hf Hf S Hf Hf S Hf Hf S Hf Hf S Hf Hf S Hf Hf S Hf Hf S Hf Hf", "substrate_atoms": 64, "positions_from_the_learned_potential_A": [[5.89, 3.18, 7.4], [3.77, 2.81, 6.72], [2.88, 4.63, 7.65], [0.77, 5.22, 7.23], [5.8, 9.26, 8.48], [3.73, 9.22, 7.81], [3.11, 1.48, 8.27], [0.94, 1.41, 8.22], [4.02, 5.85, 9.12], [0.07, 5.77, 9.17], [0.85, 7.72, 9.57], [3.13, 7.93, 9.55], [3.8, 2.17, 10.22], [6.08, 2.22, 10.15], [0.74, 4.35, 10.64], [3.09, 4.37, 10.66], [0.04, 8.44, 11.64], [3.82, 8.41, 11.65], [3.03, 0.83, 11.94], [0.77, 0.94, 11.98], [6.08, 5.02, 12.69], [3.82, 5.07, 12.79], [3.09, 7.06, 13.15], [0.95, 7.02, 13.19], [4.0, 1.6, 13.86], [0.05, 1.55, 13.91], [0.77, 3.54, 14.26], [3.03, 3.6, 14.36], [3.82, 7.67, 15.07], [6.08, 7.78, 15.11], [0.75, 0.23, 15.42], [3.09, 0.19, 15.46], [0.04, 4.21, 16.4], [3.8, 4.18, 16.43], [3.03, 6.31, 16.74], [0.77, 6.42, 16.78], [6.08, 0.81, 17.49], [3.82, 0.86, 17.59], [3.09, 2.85, 17.95], [0.95, 2.81, 17.99], [4.0, 7.07, 18.66], [0.05, 7.03, 18.71], [0.77, 9.02, 19.06], [3.03, 9.07, 19.16], [3.85, 3.44, 19.83], [0.03, 3.63, 19.92], [0.75, 5.77, 20.29], [3.08, 5.62, 20.21], [0.01, 0.03, 21.14], [3.8, 9.57, 21.39], [2.98, 2.01, 21.4], [0.77, 2.18, 21.54], [0.03, 5.97, 22.68], [3.76, 6.17, 22.4], [3.04, 8.11, 22.76], [0.92, 8.34, 22.75], [4.0, 3.05, 23.13], [0.01, 3.66, 22.95], [0.51, 6.3, 25.07], [3.53, 4.77, 24.58], [3.54, 8.14, 24.94], [0.66, 9.52, 24.72], [0.65, 3.01, 25.06], [3.87, 1.48, 24.75], [3.65, 7.97, 36.48], [5.61, 7.97, 34.95], [4.53, 9.59, 32.54], [3.43, 7.96, 30.77], [4.53, 9.57, 29.06], [5.58, 8.01, 26.61], [3.65, 1.52, 36.48], [5.61, 1.52, 34.95], [4.53, 3.13, 32.54], [3.46, 1.52, 30.81], [4.54, 3.1, 29.04], [5.76, 1.42, 26.77], [0.6, 9.59, 36.48], [2.56, 9.59, 34.95], [1.48, 1.52, 32.54], [0.4, 9.58, 30.79], [1.51, 1.56, 29.09], [2.58, 9.68, 26.74], [3.65, 4.75, 36.48], [5.61, 4.75, 34.95], [4.53, 6.36, 32.54], [3.44, 4.75, 30.76], [4.5, 6.36, 28.98], [5.53, 4.71, 26.64], [0.6, 3.13, 36.48], [2.56, 3.13, 34.95], [1.48, 4.75, 32.54], [0.39, 3.15, 30.8], [1.45, 4.75, 29.0], [2.62, 3.17, 26.68], [0.6, 6.36, 36.48], [2.56, 6.36, 34.95], [1.48, 7.98, 32.54], [0.38, 6.37, 30.76], [1.46, 8.0, 28.99], [2.51, 6.36, 26.59]], "relaxed_positions_A": [[5.89, 3.18, 7.4], [3.77, 2.81, 6.72], [2.88, 4.63, 7.65], [0.77, 5.22, 7.23], [5.8, 9.26, 8.48], [3.73, 9.22, 7.81], [3.11, 1.48, 8.27], [0.94, 1.41, 8.22], [4.02, 5.85, 9.12], [0.07, 5.77, 9.17], [0.85, 7.72, 9.57], [3.13, 7.93, 9.55], [3.8, 2.17, 10.22], [6.08, 2.22, 10.15], [0.74, 4.35, 10.64], [3.09, 4.37, 10.66], [0.04, 8.44, 11.64], [3.82, 8.41, 11.65], [3.03, 0.83, 11.94], [0.77, 0.94, 11.98], [6.08, 5.02, 12.69], [3.82, 5.07, 12.79], [3.09, 7.06, 13.15], [0.95, 7.02, 13.19], [4.0, 1.6, 13.86], [0.05, 1.55, 13.91], [0.77, 3.54, 14.26], [3.03, 3.6, 14.36], [3.82, 7.67, 15.07], [6.08, 7.78, 15.11], [0.75, 0.23, 15.42], [3.09, 0.19, 15.46], [0.04, 4.21, 16.4], [3.8, 4.18, 16.43], [3.03, 6.31, 16.74], [0.77, 6.42, 16.78], [6.08, 0.81, 17.49], [3.82, 0.86, 17.59], [3.09, 2.85, 17.95], [0.95, 2.81, 17.99], [4.0, 7.07, 18.66], [0.05, 7.03, 18.71], [0.77, 9.02, 19.06], [3.03, 9.07, 19.16], [3.85, 3.45, 19.83], [0.03, 3.64, 19.9], [0.74, 5.78, 20.29], [3.07, 5.64, 20.24], [0.01, 0.02, 21.15], [3.8, 9.56, 21.38], [2.99, 2.01, 21.39], [0.77, 2.18, 21.51], [-0.0, 5.94, 22.76], [3.75, 6.16, 22.44], [3.04, 8.11, 22.79], [0.91, 8.35, 22.78], [4.02, 3.02, 23.14], [0.03, 3.64, 22.97], [0.54, 6.28, 25.1], [3.53, 4.72, 24.63], [3.57, 8.18, 24.96], [0.56, 9.6, 24.73], [0.66, 3.0, 25.1], [3.83, 1.45, 24.73], [3.62, 7.98, 36.52], [5.59, 7.98, 34.99], [4.51, 9.6, 32.58], [3.42, 7.97, 30.83], [4.5, 9.57, 29.09], [5.61, 8.0, 26.64], [3.62, 1.53, 36.52], [5.59, 1.53, 34.99], [4.51, 3.14, 32.58], [3.44, 1.52, 30.85], [4.52, 3.12, 29.1], [5.68, 1.44, 26.82], [0.57, 9.6, 36.52], [2.54, 9.6, 34.99], [1.46, 1.53, 32.58], [0.38, 9.59, 30.83], [1.49, 1.56, 29.12], [2.51, 9.68, 26.77], [3.62, 4.75, 36.52], [5.59, 4.75, 34.99], [4.51, 6.37, 32.58], [3.43, 4.76, 30.81], [4.49, 6.37, 29.04], [5.52, 4.71, 26.68], [0.57, 3.14, 36.52], [2.54, 3.14, 34.99], [1.46, 4.76, 32.58], [0.38, 3.16, 30.85], [1.44, 4.77, 29.05], [2.63, 3.19, 26.73], [0.57, 6.37, 36.52], [2.54, 6.37, 34.99], [1.46, 7.98, 32.58], [0.38, 6.37, 30.82], [1.43, 7.99, 29.04], [2.54, 6.35, 26.64]], "largest_force_eV_per_A": 0.034}, "notes_on_the_results": {"warnings": ["The joined cell has rearranged, moving an atom of S in Cu₂ZnSiS₄ by 1.9 Å, and another search could end elsewhere.", "The crystals have begun to react or mix, and the values include that. These atoms have lost at least half of their shortest bonds to their own crystal, and are bonded to the other: 1 S of Cu₂ZnSiS₄ (from Si to Hf), 2 S of Cu₂ZnSiS₄ (from Cu to Hf) and 1 Cu of Cu₂ZnSiS₄ (from S to Hf)."]}, "run_times": ["structure search with the learned potential PET-MAD and D3 (100 atoms): 200 s on 16 vCPUs (AMD EPYC).", "r²SCAN+rVV10 potentials and edges of a bulk crystal in our DFT code (16 atoms): 27 s on 16 vCPUs (AMD EPYC).", "HSE06 band edges of a bulk crystal in our DFT code (16 atoms): 15 s on 16 vCPUs (AMD EPYC).", "r²SCAN+rVV10 relaxation of a slab in our DFT code, 3 runs (36 to 100 atoms): 53 to 657 s each on 16 vCPUs (AMD EPYC, Intel Xeon).", "r²SCAN+rVV10 single point of a slab in our DFT code, 3 runs (36 to 100 atoms): 71 to 666 s each on 16 vCPUs (AMD EPYC, Intel Xeon)."]}